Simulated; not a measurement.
{"formula": "YPt3Al9", "space_group": "R32", "property": "orbital make-up of the electronic states", "method": {"name": "r²SCAN, with Löwdin's projections of the states", "program": "our DFT code", "known_error": "In our tests on 61 crystals, our DFT code and VASP agreed within 0.05 eV on a centre and 1 point on a share nine times in ten, but another choice of orbitals often changes a share by 10 to 60% of itself, and typically moves a centre by 0.1 eV, or by 0.3 for an early metal's d and 0.7 for a metal's p."}, "notes": ["Our DFT code projects the states on free atoms' orbitals, made orthogonal by Löwdin's method, and our own script averages over energy, so counts and shares are approximate.", "A shell's centre is the mean energy of the middle 80% of its filled states, over all its element's atoms, and its marks are the means around their 10% and 90% points. Its count includes its share of the bonds, so a formally empty shell has one too.", "Energies are from the Fermi level, and states are counted down to −12 eV, or −17 for Y 4d and Al 3p. A shell may have gaps between its marks, so its centre is a mean and needn't be a level. Weight in a distant band can pull a mark far out, and the centre too.", "Densities of states are of both spins, and are converged to about 5%, except beside narrow peaks and in dips. Those at the Fermi level are averaged over about 0.1 eV, so beside a steep edge they take in its tail.", "The rest of the states lies in shells that aren't named, such as most elements' outer s, or in no orbital, as between the atoms. Most metals' empty p shells aren't projected on, so their neighbours' counts and shares take in part of that weight.", "The d shell of Y is wide enough to take in part of the neighbours' states, so its weight in the filled states and at the Fermi level can be too high.", "These states are calculated without spin–orbit coupling, which would split Pt 5d."], "values": {"filled_shells": {"Y 4d": {"electrons_per_atom": 2.4, "centre_eV": -2.51, "lower_mark_eV": -6.6, "upper_mark_eV": -0.5}, "Pt 5d": {"electrons_per_atom": 9.0, "centre_eV": -4.86, "lower_mark_eV": -6.3, "upper_mark_eV": -3.0}, "Al 3p": {"electrons_per_atom": 2.2, "centre_eV": -3.87, "lower_mark_eV": -8.0, "upper_mark_eV": -0.9}}, "states_at_the_fermi_level_per_eV_per_atom": 0.14, "mean_states_per_eV_per_atom_in_ranges_from_the_fermi_level": {"−1.5 to 0 eV": 0.34, "−0.3 to 0 eV": 0.16, "0 to 0.3 eV": 0.13, "0 to 1.5 eV": 0.18}, "shares_at_the_fermi_level_percent": {"Al 3p": 53, "Y 4d": 18, "Pt 5d": 11, "the rest": 17}, "states_at_the_fermi_level_per_eV_per_atom_of_its_element": {"Y 4d": 0.33, "Pt 5d": 0.069, "Al 3p": 0.11}}, "structure": {"cell": {"a": 7.468, "c": 28.26}, "sites": [["Y", "6c", 0, 0, 0.1669], ["Pt", "18f", 0, 0.3411, 0.5815], ["Al", "6c", 0, 0, 0.0507], ["Al", "6c", 0, 0, 0.2832], ["Al", "6c", 0, 0, 0.385], ["Al", "9d", 0.3329, 0, 0], ["Al", "9e", 0.2041, 0, 0.5], ["Al", "18f", -0.0001, 0.6719, 0.4357]], "relaxed_in": "r²SCAN", "starting_structure": "a guess, made by putting other elements into a known structure and scaling its cell"}, "ground_state": {"method": "r²SCAN", "program": "our DFT code", "energy_above_hull_meV_per_atom": 0, "magnetic_order": "none"}, "notes_on_the_results": {"notes": ["Within 1.5 eV of the Fermi level the density of states, per eV and atom and averaged over about 0.1 eV, is highest (0.57) at −1.45 eV. It stays above half of that from −2.88 to −0.53 eV, which reaches beyond those 1.5 eV. Within 1.5 eV of the Fermi level it is lowest (0.099) at +0.45 eV."]}, "run_times": {"this_property": ["Our DFT code, r²SCAN single point with density of states (26 atoms, 6×6×6 k-mesh, 11×11×11 k-mesh for the density of states): 77 s on 16 vCPUs (AMD EPYC)."]}}